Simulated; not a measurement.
{"property": "how strain changes a point defect's energies", "host": "zinc-blende BAs", "formula": "BAs", "defect": "As on a site of B", "symbol": "As_B", "method": "Plane-wave PAW DFT in our DFT code, in a supercell of 256 sites with one k-point away from Γ, Gaussian smearing of 0.01 eV and no symmetry, at 0 K and without vibrations, dispersion or spin–orbit coupling. Each charge starts from its own lowest site, structure and spin, which a search of many sites, rebonded shapes and random moves had found in r²SCAN and HSE06, without strain and with an older build. HSE06 relaxed the atoms to 0.005 eV/Å without strain, and to 0.01 at each strain of the series. DD-r²SCAN and r²SCAN each moved the atoms again, without strain. Each method has its own lattice and elastic constants, and its cutoff's middle is 390 eV in HSE06, 450 eV in DD-r²SCAN and 450 eV in r²SCAN. DD-r²SCAN is a dielectric-dependent global hybrid on r²SCAN, whose 10.7% of exact exchange is the inverse of r²SCAN's optical permittivity. G₀W₀ gives only the slope of the host's gap, on r²SCAN's orbitals and lattice and among 6×6×6 k-points. Each relaxed cell was searched for lower electronic states, with an open shell's net spin held. A strained one starts from the unstrained structure and magnetic order, so another form may come lower under strain. Dipoles come from the stress less the perfect supercell's, averaged over the defect's own symmetry. Charged formation energies have Kumagai and Oba's correction, with r²SCAN's static permittivity and its slope in the strain. Their dipoles take the band edge's own slope, in place of the program's estimated offset.", "known_error": "Against measurements, and as a share of their mean size, HSE06 missed the volumes of 12 dopants in Si, Ge, GaAs and diamond by 20% on average, the pressure shifts of 16 levels in Si, Ge, GaAs and InP by 19%, and the traceless dipoles of 6 defects in Si and diamond by 26%, with every clear sign right. Most of those levels' shifts are largely the band's own. No other host was checked, and so no oxide or nitride.", "definitions": "Strain and stress are positive in tension. The conventional cell's a lies along x and its b in the plane of x and y, and tensors are listed as xx, yy, zz, yz, xz and xy. The elastic dipole is minus the formation energy's slope in the strain, with the atoms' chemical potentials fixed. The relaxation volume is that energy's slope in the pressure, where 1 Å³ is 6.24 meV/GPa. It's the crystal's change of volume at a fixed number of sites. An atom's listed neighbours are only its nearest, and may leave out bonds that are over about a tenth longer. A charged defect's values depend on where its electrons go, and have the Fermi level tied to the valence band's top unless they name the conduction band. Where a strain splits either edge, dipoles and slopes take its mean, while the series takes the highest valence state and the lowest conduction one. Under biaxial strain the crystal is a film on the named plane with a free face, and under uniaxial stress a bar along the named direction with free sides, both by linear elasticity.", "notes": [], "host_crystal": {"space_group": "F-43m", "a_b_c_Å": {"HSE06": [4.771, 4.771, 4.771], "DD-r²SCAN": [4.773, 4.773, 4.773], "r²SCAN": [4.785, 4.785, 4.785]}, "volume_per_atom_Å3": {"HSE06": 13.58, "DD-r²SCAN": 13.6, "r²SCAN": 13.69}, "bulk_modulus_GPa": {"HSE06": 146, "DD-r²SCAN": 145, "r²SCAN": 140}, "elastic_constants_in_HSE06_GPa": {"C11": 296, "C12": 71, "C44": 160}, "band_gap_eV": {"HSE06": 1.82, "DD-r²SCAN": 1.87, "r²SCAN": 1.38}, "gap_under_pressure_meV_per_GPa": {"HSE06": -6.7, "DD-r²SCAN": -6.5, "r²SCAN": -7.0, "G₀W₀": -5.5}, "dipole_to_add_per_unit_charge_for_the_conduction_band_in_HSE06_eV": [-1.0, -1.0, -1.0, 0.0, 0.0, 0.0]}, "states": [{"charge": 2, "net_spin_μB": 0, "structure_in_HSE06": {"point_group_within_0.04_Å": "-43m", "in_words": "One As has 4 As at 2.35 Å, and lies on a site of B, which in the perfect crystal has 4 neighbours at a mean 2.07 Å.", "nearest_atoms_Å": ["As 0.00 0.00 0.00", "As 1.35 1.35 1.35", "As 1.35 -1.35 -1.35", "As -1.35 1.35 -1.35", "As -1.36 -1.35 1.35"]}, "Bader_charges_and_volumes_in_HSE06": "As -0.12 e and 19.1 Å³; the perfect host's As -0.20 e and 18.5 Å³; the perfect host's B +0.20 e and 8.7 Å³", "elastic_dipole_eV": {"HSE06": [15.5, 15.5, 15.5, 0.0, 0.0, 0.0], "DD-r²SCAN": [15.6, 15.6, 15.6, 0.0, 0.0, 0.0], "r²SCAN": [15.5, 15.5, 15.5, 0.0, 0.0, 0.0]}, "relaxation_volume_Å3": {"HSE06": 17.1, "DD-r²SCAN": 17.2, "r²SCAN": 17.6}, "relaxation_volume_with_the_Fermi_level_at_the_conduction_band_Å3": {"HSE06": 15.0, "DD-r²SCAN": 15.2, "r²SCAN": 15.4}, "slopes_of_the_formation_energy": {"meV_per_%_of_biaxial_strain": {"(0 0 1)": {"HSE06": -237, "DD-r²SCAN": -240, "r²SCAN": -238}}, "meV_per_%_of_strain_under_uniaxial_stress": {"[1 1 0]": {"HSE06": -116, "DD-r²SCAN": -118, "r²SCAN": -117}}}}, {"charge": 1, "net_spin_μB": 1, "structure_in_HSE06": {"point_group_within_0.04_Å": "-43m", "in_words": "One As has 4 As at 2.39 Å, and lies on a site of B, which in the perfect crystal has 4 neighbours at a mean 2.07 Å. The host's other largest moves are As by 0.32 Å, As by 0.32 Å, As by 0.32 Å and As by 0.32 Å. The largest moments, in μB, are 0.10 on As, 0.10 on As, 0.10 on As and 0.10 on As.", "nearest_atoms_Å": ["As 0.00 0.00 0.00", "As -1.38 1.38 -1.38", "As 1.38 -1.38 -1.38", "As 1.38 1.38 1.38", "As -1.38 -1.38 1.38"]}, "Bader_charges_and_volumes_in_HSE06": "As -0.03 e and 19.2 Å³", "elastic_dipole_eV": {"HSE06": [16.0, 16.0, 16.0, 0.0, 0.0, 0.0], "DD-r²SCAN": [16.1, 16.1, 16.1, 0.0, 0.0, 0.0], "r²SCAN": [15.9, 15.9, 15.9, 0.0, 0.0, 0.0]}, "relaxation_volume_Å3": {"HSE06": 17.6, "DD-r²SCAN": 17.9, "r²SCAN": 18.1}, "relaxation_volume_with_the_Fermi_level_at_the_conduction_band_Å3": {"HSE06": 16.5, "DD-r²SCAN": 16.8, "r²SCAN": 17.0}, "slopes_of_the_formation_energy": {"meV_per_%_of_biaxial_strain": {"(0 0 1)": {"HSE06": -244, "DD-r²SCAN": -249, "r²SCAN": -245}}, "meV_per_%_of_strain_under_uniaxial_stress": {"[1 1 0]": {"HSE06": -120, "DD-r²SCAN": -122, "r²SCAN": -120}}}}, {"charge": 0, "net_spin_μB": 0, "structure_in_HSE06": {"point_group_within_0.04_Å": "-43m", "in_words": "One As has 4 As at 2.42 Å, and lies on a site of B, which in the perfect crystal has 4 neighbours at a mean 2.07 Å. The host's other largest moves are As by 0.36 Å, As by 0.36 Å, As by 0.36 Å and As by 0.36 Å.", "nearest_atoms_Å": ["As 0.00 0.00 0.00", "As -1.40 1.40 -1.40", "As 1.40 -1.40 -1.40", "As 1.40 1.40 1.40", "As -1.40 -1.40 1.40"]}, "Bader_charges_and_volumes_in_HSE06": "As +0.02 e and 19.3 Å³", "elastic_dipole_eV": {"HSE06": [16.2, 16.2, 16.2, 0.0, 0.0, 0.0], "DD-r²SCAN": [16.3, 16.3, 16.3, 0.0, 0.0, 0.0], "r²SCAN": [16.0, 16.0, 16.0, 0.0, 0.0, 0.0]}, "relaxation_volume_Å3": {"HSE06": 17.8, "DD-r²SCAN": 18.0, "r²SCAN": 18.2}, "slopes_of_the_formation_energy": {"meV_per_%_of_biaxial_strain": {"(0 0 1)": {"HSE06": -246, "DD-r²SCAN": -251, "r²SCAN": -246}}, "meV_per_%_of_strain_under_uniaxial_stress": {"[1 1 0]": {"HSE06": -121, "DD-r²SCAN": -124, "r²SCAN": -121}}}}], "levels": [{"transition": "(+2/+1)", "above_the_valence_band_eV": {"HSE06": 0.81, "DD-r²SCAN": 0.77, "r²SCAN": 0.44}, "growth_of_its_distance_from_the_valence_band_meV_per_GPa": {"HSE06": 3, "DD-r²SCAN": 4, "r²SCAN": 3}, "growth_of_its_distance_from_the_conduction_band_meV_per_GPa": {"HSE06": -10, "DD-r²SCAN": -10, "r²SCAN": -10}}, {"transition": "(+1/0)", "above_the_valence_band_eV": {"HSE06": 1.27, "DD-r²SCAN": 1.26, "r²SCAN": 0.91}, "growth_of_its_distance_from_the_valence_band_meV_per_GPa": {"HSE06": 1, "DD-r²SCAN": 1, "r²SCAN": 1}, "growth_of_its_distance_from_the_conduction_band_meV_per_GPa": {"HSE06": -8, "DD-r²SCAN": -8, "r²SCAN": -8}}], "agreement_of_the_methods": "Each of the defect's volumes and slopes has 3 methods. Of the 13 that aren't close to zero, they agree on every sign, and their range is a median 2% of the largest size. They agree on the order of the charges' volumes. With r²SCAN in VASP at 600 eV, on the same lattice, elastic constants and k-points, the relaxation volume of the charge 0 is 18.6 Å³ against 18.2, which differs by 2% of the host's volume per atom. Its dipole's components change by up to 0.3 eV and its principal values by 0.3, of at most 16.0.", "series_in_HSE06": {"hydrostatic_pressure": {"volume_change_%": [-1.5, 0.0, 1.5], "pressure_GPa": [2.26, 0.0, -2.11], "band_gap_eV": [1.804, 1.819, 1.834], "charge_+2": {"change_in_formation_energy_meV": [236, 0, -229], "the_same_at_the_conduction_band_meV": [206, 0, -200], "mean_distance_from_As_to_its_4_nearest_As_Å": [2.337, 2.347, 2.358]}, "charge_+1": {"change_in_formation_energy_meV": [243, 0, -238], "the_same_at_the_conduction_band_meV": [228, 0, -223], "mean_distance_from_As_to_its_4_nearest_As_Å": [2.377, 2.388, 2.4]}, "charge_0": {"change_in_formation_energy_meV": [245, 0, -240], "mean_distance_from_As_to_its_4_nearest_As_Å": [2.414, 2.425, 2.436]}, "(+2/+1)_above_the_valence_band_eV": [0.82, 0.813, 0.805], "(+1/0)_above_the_valence_band_eV": [1.274, 1.272, 1.269]}, "biaxial_strain_on_(0 0 1)": {"strain_%": [-2.0, -1.0, 0.0, 1.0, 2.0], "stress_GPa": [-7.17, -3.45, 0.0, 3.2, 6.18], "volume_change_per_unit_strain": 1.52, "band_gap_eV": [1.547, 1.685, 1.819, 1.603, 1.396], "rise_of_the_valence_top_beyond_its_mean_slope_meV": [111, 53, 0, 99, 195], "what_spin–orbit_coupling_would_add_to_that_rise_meV": [-2, -1, 0, -33, -47], "charge_+2": {"change_in_formation_energy_meV": [700, 344, 0, -36, -78], "the_same_at_the_conduction_band_meV": [155, 75, 0, -469, -924], "mean_distance_from_As_to_its_4_nearest_As_Å": [2.327, 2.337, 2.347, 2.358, 2.368]}, "charge_+1": {"change_in_formation_energy_meV": [585, 293, 0, -148, -306], "the_same_at_the_conduction_band_meV": [313, 159, 0, -364, -730], "mean_distance_from_As_to_its_4_nearest_As_Å": [2.364, 2.377, 2.388, 2.399, 2.411]}, "charge_0": {"change_in_formation_energy_meV": [456, 237, 0, -256, -530], "mean_distance_from_As_to_its_4_nearest_As_Å": [2.398, 2.412, 2.425, 2.436, 2.446]}, "(+2/+1)_above_the_valence_band_eV": [0.698, 0.763, 0.813, 0.702, 0.585], "(+1/0)_above_the_valence_band_eV": [1.144, 1.216, 1.272, 1.164, 1.049]}, "uniaxial_stress_along_[1 1 0]": {"strain_%": [-1.0, 0.0, 1.0], "stress_GPa": [-3.36, 0.0, 3.17], "volume_change_per_unit_strain": 0.75, "band_gap_eV": [1.709, 1.819, 1.705], "rise_of_the_valence_top_beyond_its_mean_slope_meV": [70, 0, 48], "what_spin–orbit_coupling_would_add_to_that_rise_meV": [-26, 0, -14], "charge_+2": {"change_in_formation_energy_meV": [257, 0, -20], "the_same_at_the_conduction_band_meV": [37, 0, -248], "mean_distance_from_As_to_its_4_nearest_As_Å": [2.342, 2.347, 2.353]}, "charge_+1": {"change_in_formation_energy_meV": [181, 0, -86], "the_same_at_the_conduction_band_meV": [70, 0, -200], "mean_distance_from_As_to_its_4_nearest_As_Å": [2.382, 2.388, 2.393]}, "charge_0": {"change_in_formation_energy_meV": [99, 0, -156], "mean_distance_from_As_to_its_4_nearest_As_Å": [2.418, 2.425, 2.428]}, "(+2/+1)_above_the_valence_band_eV": [0.737, 0.813, 0.748], "(+1/0)_above_the_valence_band_eV": [1.191, 1.272, 1.202]}}, "run_times": ["HSE06 relaxation and search for lower states of the perfect supercell, in our DFT code (256 atoms): 41 s on one H200.", "HSE06 relaxation and search for lower states, in our DFT code, 3 runs (256 atoms): 50 to 68 s each on one H200.", "HSE06 relaxations and searches for lower states under strain of the perfect supercell, in our DFT code, 3 runs (256 atoms): 79 to 138 s each on one H200.", "HSE06 relaxations and searches for lower states under strain, in our DFT code, 3 runs (256 atoms): 277 to 319 s each on one H200.", "DD-r²SCAN relaxation and search for lower states of the perfect supercell, in our DFT code (256 atoms): 54 s on one H200.", "DD-r²SCAN relaxation and search for lower states, in our DFT code, 3 runs (256 atoms): 69 to 86 s each on one H200.", "r²SCAN relaxation and search for lower states of the perfect supercell, in our DFT code (256 atoms): 276 s on 16 vCPUs (AMD EPYC).", "r²SCAN relaxation and search for lower states, in our DFT code, 3 runs (256 atoms): 277 to 933 s each on 16 vCPUs (AMD EPYC, Intel Xeon)."]}